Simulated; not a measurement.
{"series": "added HF, on GaN(10-10), with one OH on each top Ga and one H on each top N", "what_changes": "the coverage", "about": "These values are gathered from the members' own records, and the series may have further members that aren't given here. A pair of members is compared in the methods that have both. The methods disagree on it if two put it in opposite orders, each by more than any stated margin, and it's otherwise too close to tell if one is within that margin. Signs are counted likewise. A percentage is null where the mean size is within the margin. Agreement between methods doesn't show that they're right.", "quantities": [{"quantity": "the mean energy of HF(g) → HF(surface, split or whole), in eV", "methods_and_checks": ["r²SCAN+rVV10, on the lowest structures that a search on learned potentials and DFT's relaxations found. A mean or a change counts from the starting surface. RPBE, rev-vdW-DF2 and HSE06 are single points on the r²SCAN+rVV10 structures and lattice, and of those only rev-vdW-DF2 has dispersion. The cell keeps the untreated lattice, so a modified layer can be strained. Energies have no zero-point, thermal or spin–orbit terms, and none is a barrier. These values haven't been checked against measurements."], "members": [{"member": "1.0 per nm², or 1/6 for each (1×1) cell of the unreconstructed face", "note": "Back bonds broken in the cell: 6 (6 of them to the starting surface's bridging OH, NHₓ or F). Added atoms that lie beneath a neighbour, other than H on N, O or a halogen: 0. Still whole: 0 of the 1 HF. New bonds among the surface's own atoms: 1 Ga–N. Formed, and still on the surface: 1 NH₃.", "r²SCAN+rVV10": -1.3, "RPBE": -1.02, "rev-vdW-DF2": -1.16, "HSE06": -1.03}, {"member": "2.0 per nm², or 1/3 for each (1×1) cell of the unreconstructed face", "note": "Back bonds broken in the cell: 6 (6 of them to the starting surface's bridging OH, NHₓ or F). Added atoms that lie beneath a neighbour, other than H on N, O or a halogen: 0. Still whole: 0 of the 2 HF. New bonds among the surface's own atoms: 1 Ga–N. Formed, and still on the surface: 2 NH₃ (1 bonded to an atom of the surface).", "r²SCAN+rVV10": -1.39, "RPBE": -0.86, "rev-vdW-DF2": -1.2, "HSE06": -1.05}, {"member": "4.1 per nm², or 2/3 for each (1×1) cell of the unreconstructed face", "note": "Back bonds broken in the cell: 8 (6 of them to the starting surface's bridging OH, NHₓ or F). Added atoms that lie beneath a neighbour, other than H on N, O or a halogen: 0. Atoms other than H, N, O, S and halogens that lie over 1.2 Å from the starting places that they best match: 1 Ga (up to 2.5 Å; 1 lifted by over 1.5 Å, and at most 1.6). Still whole: 0 of the 4 HF. New bonds among the surface's own atoms: 1 Ga–N. New bonds to the starting surface's terminal groups aren't counted, though those can take part. Formed, and still on the surface: 2 NH₃ (1 bonded to an atom of the surface).", "r²SCAN+rVV10": -1.33, "RPBE": -0.78, "rev-vdW-DF2": -1.14, "HSE06": -1.02}, {"member": "6.1 per nm², or 1 for each (1×1) cell of the unreconstructed face", "note": "Back bonds broken in the cell: 8 (6 of them to the starting surface's bridging OH, NHₓ or F). Added atoms that lie beneath a neighbour, other than H on N, O or a halogen: 0. Atoms other than H, N, O, S and halogens that lie over 1.2 Å from the starting places that they best match: 1 Ga (up to 2.4 Å; 1 lifted by over 1.5 Å, and at most 1.6). Still whole: 0 of the 6 HF. New bonds among the surface's own atoms: 1 Ga–N. New bonds to the starting surface's terminal groups aren't counted, though those can take part. Formed, and still on the surface: 1 H₂O, 1 NH₃ (1 bonded to an atom of the surface) and 1 NH₄⁺.", "r²SCAN+rVV10": -1.31, "RPBE": -0.75, "rev-vdW-DF2": -1.13, "HSE06": -1.01}, {"member": "8.1 per nm², or 4/3 for each (1×1) cell of the unreconstructed face", "note": "Back bonds broken in the cell: 8 (6 of them to the starting surface's bridging OH, NHₓ or F). Added atoms that lie beneath a neighbour, other than H on N, O or a halogen: 0. Atoms other than H, N, O, S and halogens that lie over 1.2 Å from the starting places that they best match: 1 Ga (up to 2.4 Å; 1 lifted by over 1.5 Å, and at most 1.6). Still whole: 0 of the 8 HF. New bonds among the surface's own atoms: 1 Ga–N. New bonds to the starting surface's terminal groups aren't counted, though those can take part. Formed, and still on the surface: 1 H₂O, 1 H₃O⁺, 1 NH₃ (1 bonded to an atom of the surface) and 1 NH₄⁺.", "r²SCAN+rVV10": -1.23, "RPBE": -0.73, "rev-vdW-DF2": -1.07, "HSE06": -0.96}], "agreement": {"margin": 0.03, "all methods": {"on_each_member's_sign": {"agree": 5, "disagree": 0}, "on_each_pair's_order": {"agree": 4, "disagree": 1, "too_close_to_tell": 5}}, "RPBE against r²SCAN+rVV10": {"on_each_member's_sign": {"agree": 5, "disagree": 0}, "on_each_pair's_order": {"agree": 5, "disagree": 1, "too_close_to_tell": 4}, "mean_difference": 0.484, "mean_absolute_difference_as_percent_of_the_mean_size": 36.9, "mean_absolute_difference_in_changes_between_members_as_percent_of_their_mean_size": 174.3}, "rev-vdW-DF2 against r²SCAN+rVV10": {"on_each_member's_sign": {"agree": 5, "disagree": 0}, "on_each_pair's_order": {"agree": 7, "disagree": 0, "too_close_to_tell": 3}, "mean_difference": 0.172, "mean_absolute_difference_as_percent_of_the_mean_size": 13.1, "mean_absolute_difference_in_changes_between_members_as_percent_of_their_mean_size": 37.1}, "HSE06 against r²SCAN+rVV10": {"on_each_member's_sign": {"agree": 5, "disagree": 0}, "on_each_pair's_order": {"agree": 5, "disagree": 0, "too_close_to_tell": 5}, "mean_difference": 0.298, "mean_absolute_difference_as_percent_of_the_mean_size": 22.7, "mean_absolute_difference_in_changes_between_members_as_percent_of_their_mean_size": 51.4}}}, {"quantity": "the rise of the vacuum level over the slab's inside, in eV", "methods_and_checks": ["r²SCAN+rVV10, on the lowest structures that a search on learned potentials and DFT's relaxations found. A mean or a change counts from the starting surface. RPBE, rev-vdW-DF2 and HSE06 are single points on the r²SCAN+rVV10 structures and lattice, and of those only rev-vdW-DF2 has dispersion. The cell keeps the untreated lattice, so a modified layer can be strained. Energies have no zero-point, thermal or spin–orbit terms, and none is a barrier. These values haven't been checked against measurements. A rebuilt layer's shift of levels depends on the structure that its search ended in, which all the methods share. In 76 such layers a second search moved it by a mean 22% (0.24 eV) in r²SCAN+rVV10, and by up to 2 eV, with a change of sign. It moved 78 plain overlayers' shifts by a mean 4%, and seven of those by 0.05 to 0.5 eV."], "members": [{"member": "1.0 per nm², or 1/6 for each (1×1) cell of the unreconstructed face", "r²SCAN+rVV10": 0.08, "RPBE": 0.07, "rev-vdW-DF2": 0.07, "HSE06": 0.09}, {"member": "2.0 per nm², or 1/3 for each (1×1) cell of the unreconstructed face", "r²SCAN+rVV10": -0.49, "RPBE": -0.48, "rev-vdW-DF2": -0.47, "HSE06": -0.49}, {"member": "4.1 per nm², or 2/3 for each (1×1) cell of the unreconstructed face", "r²SCAN+rVV10": -0.04, "RPBE": -0.04, "rev-vdW-DF2": -0.04, "HSE06": -0.04}, {"member": "6.1 per nm², or 1 for each (1×1) cell of the unreconstructed face", "r²SCAN+rVV10": -0.68, "RPBE": -0.67, "rev-vdW-DF2": -0.66, "HSE06": -0.69}, {"member": "8.1 per nm², or 4/3 for each (1×1) cell of the unreconstructed face", "r²SCAN+rVV10": -0.19, "RPBE": -0.2, "rev-vdW-DF2": -0.17, "HSE06": -0.2}], "agreement": {"margin": 0.03, "all methods": {"on_each_member's_sign": {"agree": 5, "disagree": 0}, "on_each_pair's_order": {"agree": 10, "disagree": 0}}, "RPBE against r²SCAN+rVV10": {"on_each_member's_sign": {"agree": 5, "disagree": 0}, "on_each_pair's_order": {"agree": 10, "disagree": 0}, "mean_difference": 0.0, "mean_absolute_difference_as_percent_of_the_mean_size": 2.7, "mean_absolute_difference_in_changes_between_members_as_percent_of_their_mean_size": 3.0}, "rev-vdW-DF2 against r²SCAN+rVV10": {"on_each_member's_sign": {"agree": 5, "disagree": 0}, "on_each_pair's_order": {"agree": 10, "disagree": 0}, "mean_difference": 0.01, "mean_absolute_difference_as_percent_of_the_mean_size": 4.7, "mean_absolute_difference_in_changes_between_members_as_percent_of_their_mean_size": 4.1}, "HSE06 against r²SCAN+rVV10": {"on_each_member's_sign": {"agree": 5, "disagree": 0}, "on_each_pair's_order": {"agree": 10, "disagree": 0}, "mean_difference": -0.002, "mean_absolute_difference_as_percent_of_the_mean_size": 2.0, "mean_absolute_difference_in_changes_between_members_as_percent_of_their_mean_size": 2.5}}}, {"quantity": "the energy to take off NH₃(g), in eV", "methods_and_checks": ["r²SCAN+rVV10. Each value is one local removal from the lowest structure that a search found, with ligands from within 5 Å. What stays behind was only relaxed, so a value is an upper bound, and can jump by several eV between members with the atom that was within reach and how well its hole heals. All the methods share those structures, so their agreement doesn't make such a jump a trend in etching. None has been checked against a measurement. RPBE, rev-vdW-DF2 and HSE06 are single points on the r²SCAN+rVV10 structures and lattice, and of those only rev-vdW-DF2 has dispersion. The cell keeps the untreated lattice, so a modified layer can be strained. Energies have no zero-point, thermal or spin–orbit terms, and none is a barrier."], "members": [{"member": "1.0 per nm², or 1/6 for each (1×1) cell of the unreconstructed face", "note": "Bonds cut: none. It had 3 of its 3 ligands already.", "r²SCAN+rVV10": 0.64, "RPBE": 0.15, "rev-vdW-DF2": 0.57, "HSE06": 0.38}, {"member": "2.0 per nm², or 1/3 for each (1×1) cell of the unreconstructed face", "note": "Bonds cut: none. It had 3 of its 3 ligands already.", "r²SCAN+rVV10": 0.94, "RPBE": 0.42, "rev-vdW-DF2": 0.87, "HSE06": 0.67}, {"member": "4.1 per nm², or 2/3 for each (1×1) cell of the unreconstructed face", "note": "Bonds cut: none. It had 3 of its 3 ligands already.", "r²SCAN+rVV10": 0.84, "RPBE": 0.37, "rev-vdW-DF2": 0.79, "HSE06": 0.59}, {"member": "6.1 per nm², or 1 for each (1×1) cell of the unreconstructed face", "note": "Bonds cut: 1 N–H. It had 3 of its 3 ligands already.", "r²SCAN+rVV10": 1.32, "RPBE": 0.79, "rev-vdW-DF2": 1.28, "HSE06": 1.05}, {"member": "8.1 per nm², or 4/3 for each (1×1) cell of the unreconstructed face", "note": "Bonds cut: 1 N–H. It had 3 of its 3 ligands already.", "r²SCAN+rVV10": 1.65, "RPBE": 1.08, "rev-vdW-DF2": 1.59, "HSE06": 1.33}], "agreement": {"margin": 0.03, "all methods": {"on_each_member's_sign": {"agree": 5, "disagree": 0}, "on_each_pair's_order": {"agree": 10, "disagree": 0}}, "RPBE against r²SCAN+rVV10": {"on_each_member's_sign": {"agree": 5, "disagree": 0}, "on_each_pair's_order": {"agree": 10, "disagree": 0}, "mean_difference": -0.516, "mean_absolute_difference_as_percent_of_the_mean_size": 47.9, "mean_absolute_difference_in_changes_between_members_as_percent_of_their_mean_size": 9.6}, "rev-vdW-DF2 against r²SCAN+rVV10": {"on_each_member's_sign": {"agree": 5, "disagree": 0}, "on_each_pair's_order": {"agree": 10, "disagree": 0}, "mean_difference": -0.058, "mean_absolute_difference_as_percent_of_the_mean_size": 5.4, "mean_absolute_difference_in_changes_between_members_as_percent_of_their_mean_size": 3.2}, "HSE06 against r²SCAN+rVV10": {"on_each_member's_sign": {"agree": 5, "disagree": 0}, "on_each_pair's_order": {"agree": 10, "disagree": 0}, "mean_difference": -0.274, "mean_absolute_difference_as_percent_of_the_mean_size": 25.4, "mean_absolute_difference_in_changes_between_members_as_percent_of_their_mean_size": 6.0}}}, {"quantity": "the energy to take off GaF₃(g), in eV", "methods_and_checks": ["r²SCAN+rVV10. Each value is one local removal from the lowest structure that a search found, with ligands from within 5 Å. What stays behind was only relaxed, so a value is an upper bound, and can jump by several eV between members with the atom that was within reach and how well its hole heals. All the methods share those structures, so their agreement doesn't make such a jump a trend in etching. None has been checked against a measurement. RPBE, rev-vdW-DF2 and HSE06 are single points on the r²SCAN+rVV10 structures and lattice, and of those only rev-vdW-DF2 has dispersion. The cell keeps the untreated lattice, so a modified layer can be strained. Energies have no zero-point, thermal or spin–orbit terms, and none is a barrier."], "members": [{"member": "4.1 per nm², or 2/3 for each (1×1) cell of the unreconstructed face", "note": "Bonds cut: 2 Ga–O. It had 3 of its 3 ligands already.", "r²SCAN+rVV10": 3.89, "RPBE": 2.11, "rev-vdW-DF2": 3.33, "HSE06": 3.04}, {"member": "6.1 per nm², or 1 for each (1×1) cell of the unreconstructed face", "note": "Bonds cut: 2 Ga–O. It had 3 of its 3 ligands already.", "r²SCAN+rVV10": 4.51, "RPBE": 2.65, "rev-vdW-DF2": 3.87, "HSE06": 3.71}, {"member": "8.1 per nm², or 4/3 for each (1×1) cell of the unreconstructed face", "note": "Bonds cut: 2 Ga–O. It had 3 of its 3 ligands already.", "r²SCAN+rVV10": 4.59, "RPBE": 2.75, "rev-vdW-DF2": 3.95, "HSE06": 3.84}], "agreement": {"margin": 0.03, "all methods": {"on_each_member's_sign": {"agree": 3, "disagree": 0}, "on_each_pair's_order": {"agree": 3, "disagree": 0}}, "RPBE against r²SCAN+rVV10": {"on_each_member's_sign": {"agree": 3, "disagree": 0}, "on_each_pair's_order": {"agree": 3, "disagree": 0}, "mean_difference": -1.83, "mean_absolute_difference_as_percent_of_the_mean_size": 42.2, "mean_absolute_difference_in_changes_between_members_as_percent_of_their_mean_size": 11.4}, "rev-vdW-DF2 against r²SCAN+rVV10": {"on_each_member's_sign": {"agree": 3, "disagree": 0}, "on_each_pair's_order": {"agree": 3, "disagree": 0}, "mean_difference": -0.613, "mean_absolute_difference_as_percent_of_the_mean_size": 14.2, "mean_absolute_difference_in_changes_between_members_as_percent_of_their_mean_size": 11.4}, "HSE06 against r²SCAN+rVV10": {"on_each_member's_sign": {"agree": 3, "disagree": 0}, "on_each_pair's_order": {"agree": 3, "disagree": 0}, "mean_difference": -0.8, "mean_absolute_difference_as_percent_of_the_mean_size": 18.5, "mean_absolute_difference_in_changes_between_members_as_percent_of_their_mean_size": 14.3}}}]}